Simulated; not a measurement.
{"material": "P-6m2 TaN(11-20) on Pnma BaCO₃(100)", "family": "metals on semiconductors and insulators", "design": {"substrate": "BaCO3", "film": "TaN P-6m2", "fit": 1}, "method": "One abrupt interface between two stoichiometric slabs in vacuum, at 0 K, with the film strained to the substrate. Indices are on the axes of each space group's standard setting. Each crystal was relaxed beforehand in r²SCAN+rVV10 in VASP. The learned potential PET-MAD ranked its faces and endings, and with D3 chose the arrangement, and but for magnetic metals and some other magnets set the film's thinning and inner displacements and each slab's far face, which DFT holds as they are. r²SCAN+rVV10 in our DFT code (PAW, 480 eV, dipole correction) relaxed up to 6 Å on each side of the interface, and the same atoms of each slab alone, for up to three pairs of endings. The values are those of the pair with the highest work of separation less the cost of its two cuts, which is the potential's less what the bare slabs gain in DFT. Band edges are those of the unstrained bulk crystals in HSE06, plus any spin–orbit shift from r²SCAN in VASP, lined up by the atoms' potentials in each slab's middle, and followed to the interface along any field there.", "check_against_measurements": {"summary": "The barriers were compared with published measurements on 249 pairs, whatever face was measured and with a pair's two barriers related by its measured gap, and were 0.45 eV off for electrons and 0.53 for holes (root mean square), with the largest misses on wide gaps. Their differences between two substrates under one metal beat predicting none, though for electrons only narrowly without the gaps of over 5 eV, but those between two metals on one substrate didn't: they were 0.44 eV off against 0.38, though 70% of those measured at 0.2 eV or more had the right sign. The works were compared with those of 62 pairs, mostly from liquid drops on ceramics or glass and then raised by 28% (the median by which the solid metals' calculated surface energies exceed their liquids' measured surface tensions), and were 0.76 J/m² too high on average, most of all on nitrides, SiC and diamond, and their differences were worse than predicting none (1.04 against 0.54 J/m²). The dipole is unchecked. Where two metals' barriers were calculated to differ by 0.65 eV or more, the measured difference was typically a third of that, so a ranking of metals is the calculation's, and may not hold in real contacts. The 25 electron barriers that were calculated at 0.6 eV or less, with 1.5 eV or more for holes, were 0.5 eV too low on average. About a fifth of the library was added after this comparison: most of its magnets, ordered alloys and semimetals, every crystal of over 24 atoms, and those with Pr, Nd or a noble gas. Eleven electron barriers with those metals, seven of them Cr's, were then 0.77 eV off, or 0.43 without Cr on BN, which was 2.2 eV too low. Three more were stopped unfinished.", "properties": {"electron barrier": {"bar": "missed, with an error in a change of substrate of 0.63 eV, against a bar of 0.40 and 1.31 for predicting no change", "least_change_taken_as_resolved": "0.65 eV"}, "hole barrier": {"bar": "missed, with an error in a change of substrate of 0.80 eV, against a bar of 0.40 and 1.71 for predicting no change", "least_change_taken_as_resolved": "0.8 eV"}}, "failed": {"a barrier's change between two metals on one substrate": "an error of 0.44 eV, against a bar of 0.40 and 0.38 for predicting no change", "work of separation": "an error in a change of 1.04 J/m², against a bar of 0.45 and 0.54 for predicting no change"}}, "known_limit": "Against measurements of liquid metals on crystals with a gap, this method's works of separation did worse than predicting no change. They are those of ideal, clean faces, and can be many times the measured ones, above all on diamond, SiC and nitrides.", "warnings": ["Nothing tests how far the two crystals would react in time, or whether this interface could be grown. Other faces, endings or oxygen contents can give very different values."], "substrate": {"formula": "BaCO3", "space_group": "Pnma", "lattice_lengths_A": [6.271, 5.323, 8.919], "face": "(100)", "cells_in_the_ending": 1, "outer_planes_before_relaxing": "CO₃, Ba₂ at 1.0 Å, CO₃ at 2.1 Å", "on_the_relaxed_bare_face": "each element's outermost atom lies at a depth of 0.0 Å for C, 0.0 Å for O and 0.9 Å for Ba", "hse06_gap_eV": 6.26, "r2scan_rvv10_gap_without_spin_orbit_coupling_eV": 4.91, "spin_orbit_coupling_included": true, "bare_ionisation_energy_eV": 6.85, "bare_electron_affinity_eV": 0.58}, "film": {"formula": "TaN", "space_group": "P-6m2", "lattice_lengths_A": [2.931, 2.931, 2.881], "face": "(11-20)", "cells_in_the_ending": 1, "outer_planes_before_relaxing": "TaN, TaN at 1.5 Å, TaN at 2.9 Å", "on_the_relaxed_bare_face": "each element's outermost atom lies at a depth of 0.0 Å for Ta and 0.1 Å for N", "note": "The lattice lengths are the unstrained crystal's, and the bare levels the strained film's.", "bare_work_function_eV": 4.61}, "fit": "3 cells of TaN(11-20) on 1 of BaCO₃(100), with [1-100] along [010], in 47.5 Å² and 108 atoms; the film is strained by +4.9% and +3.2% in the plane and −1.5% along its normal", "values": {"electron_barrier_eV": 1.95, "hole_barrier_eV": 4.32, "work_of_separation_J_per_m2": 1.12, "shortest_distance_across_A": 2.12, "interface_dipole_eV": 2.09}, "standard_errors": {}, "definitions": {"electron_barrier_eV": "The substrate's conduction edge less the Fermi level.", "hole_barrier_eV": "The Fermi level less the substrate's valence edge.", "work_of_separation_J_per_m2": "The energy to part the interface into two relaxed slabs, with the film still strained.", "shortest_distance_across_A": "The shortest distance between an atom of the substrate and one of the film.", "interface_dipole_eV": "How far joining raises the film's levels against the substrate's, from where a common vacuum level puts them."}, "search": ["the learned potential PET-MAD, with D3's dispersion, relaxed 32 placings, and has a work of separation of 1.29 J/m² for this one", "BaCO₃ ends, before relaxing and in one cell of its face, in CO₃, Ba₂ at 1.0 Å, CO₃ at 2.1 Å", "TaN ends, before relaxing and in one cell of its face, in TaN, TaN at 1.5 Å, TaN at 2.9 Å"], "other_endings": [], "bonding": "shortest distance across 2.12 Å (Ta–O, the film's atom first); contacts within 1.17 times their covalent radii and 0.7 Å of both atoms' shortest: Ta–O 4.2 per nm² at 2.12–2.24 Å, N–Ba 2.1 per nm² at 3.33 Å, Ta–Ba 2.1 per nm² at 3.85 Å", "structure": {"cell_A": [[5.323, 0.0, 0.0], [0.0, 8.919, 0.0], [0.0, 0.0, 43.2]], "symbols": "O O C O Ba Ba O C O O O O C O Ba Ba O C O O C O O O Ba Ba O C O O O O C O Ba Ba O C O O O O C O Ba Ba O C O O C O O O Ba Ba O C O O Ta N Ta N Ta N Ta N Ta N Ta N Ta N Ta N Ta N Ta N Ta N Ta N Ta N Ta N Ta N Ta N Ta N Ta N Ta N Ta N Ta N Ta N Ta N Ta N", "substrate_atoms": 60, "positions_from_the_learned_potential_A": [[0.22, 1.58, 6.78], [2.45, 1.58, 6.81], [1.33, 2.24, 6.76], [1.34, 3.52, 6.78], [1.33, 8.27, 7.73], [3.99, 3.58, 7.63], [3.99, 8.02, 8.62], [3.99, 6.72, 8.63], [5.11, 6.09, 8.61], [2.87, 6.09, 8.6], [0.22, 2.82, 9.82], [2.45, 2.82, 9.82], [1.33, 2.18, 9.82], [1.33, 0.89, 9.86], [1.33, 5.2, 10.74], [3.99, 0.74, 10.84], [3.99, 5.34, 11.79], [3.99, 6.64, 11.84], [5.11, 7.28, 11.84], [2.87, 7.28, 11.84], [1.33, 2.28, 12.9], [0.21, 1.63, 12.9], [2.45, 1.63, 12.9], [1.33, 3.58, 12.95], [1.33, 8.17, 13.91], [3.99, 3.71, 13.97], [3.99, 8.04, 14.93], [3.99, 6.74, 14.98], [5.11, 6.09, 14.98], [2.87, 6.09, 14.98], [0.21, 2.82, 16.04], [2.45, 2.82, 16.04], [1.33, 2.18, 16.04], [1.33, 0.88, 16.09], [1.33, 5.21, 17.05], [3.99, 0.75, 17.1], [3.99, 5.34, 18.07], [3.99, 6.64, 18.11], [5.11, 7.28, 18.11], [2.87, 7.28, 18.11], [0.21, 1.63, 19.17], [2.45, 1.63, 19.17], [1.33, 2.28, 19.17], [1.33, 3.57, 19.26], [1.34, 8.18, 20.13], [3.99, 3.71, 20.15], [4.01, 8.02, 21.2], [4.0, 6.74, 21.3], [5.1, 6.07, 21.2], [2.89, 6.1, 21.46], [1.38, 2.18, 22.37], [0.25, 2.82, 22.38], [2.48, 2.83, 22.35], [1.38, 0.89, 22.43], [1.22, 5.15, 23.26], [4.06, 0.78, 23.34], [3.7, 5.45, 24.81], [3.87, 6.68, 24.41], [4.91, 7.1, 23.89], [2.83, 7.49, 24.54], [5.16, 7.92, 36.44], [3.71, 0.48, 36.43], [2.71, 7.92, 35.19], [0.94, 0.48, 35.19], [0.04, 7.91, 33.68], [3.58, 0.48, 33.66], [2.69, 7.92, 32.26], [0.93, 0.48, 32.25], [0.03, 7.92, 30.8], [3.59, 0.48, 30.81], [2.7, 7.91, 29.37], [0.9, 0.48, 29.39], [0.04, 7.9, 27.87], [3.54, 0.46, 27.9], [2.47, 8.0, 26.55], [1.01, 0.5, 26.66], [5.16, 1.97, 36.44], [3.71, 3.46, 36.43], [2.71, 1.97, 35.19], [0.94, 3.46, 35.19], [0.04, 1.97, 33.68], [3.58, 3.46, 33.66], [2.69, 1.97, 32.26], [0.93, 3.46, 32.25], [0.02, 1.97, 30.79], [3.59, 3.45, 30.8], [2.69, 1.97, 29.38], [0.91, 3.45, 29.39], [0.02, 1.98, 27.87], [3.58, 3.47, 27.89], [2.52, 1.97, 26.62], [1.04, 3.48, 26.64], [5.16, 4.94, 36.44], [3.71, 6.43, 36.43], [2.71, 4.95, 35.19], [0.94, 6.43, 35.19], [0.04, 4.94, 33.68], [3.58, 6.43, 33.66], [2.69, 4.94, 32.26], [0.93, 6.43, 32.25], [0.04, 4.94, 30.8], [3.59, 6.43, 30.8], [2.71, 4.95, 29.36], [0.91, 6.43, 29.39], [0.07, 4.95, 27.89], [3.59, 6.44, 27.86], [2.54, 4.91, 26.58], [1.03, 6.38, 26.62]], "relaxed_positions_A": [[0.22, 1.58, 6.78], [2.45, 1.58, 6.81], [1.33, 2.24, 6.76], [1.34, 3.52, 6.78], [1.33, 8.27, 7.73], [3.99, 3.58, 7.63], [3.99, 8.02, 8.62], [3.99, 6.72, 8.63], [5.11, 6.09, 8.61], [2.87, 6.09, 8.6], [0.22, 2.82, 9.82], [2.45, 2.82, 9.82], [1.33, 2.18, 9.82], [1.33, 0.89, 9.86], [1.33, 5.2, 10.74], [3.99, 0.74, 10.84], [3.99, 5.34, 11.79], [3.99, 6.64, 11.84], [5.11, 7.28, 11.84], [2.87, 7.28, 11.84], [1.33, 2.28, 12.9], [0.21, 1.63, 12.9], [2.45, 1.63, 12.9], [1.33, 3.58, 12.95], [1.33, 8.17, 13.91], [3.99, 3.71, 13.97], [3.99, 8.04, 14.93], [3.99, 6.74, 14.98], [5.11, 6.09, 14.98], [2.87, 6.09, 14.98], [0.21, 2.82, 16.04], [2.45, 2.82, 16.04], [1.33, 2.18, 16.04], [1.33, 0.88, 16.09], [1.33, 5.21, 17.05], [3.99, 0.75, 17.1], [3.99, 5.34, 18.07], [3.99, 6.64, 18.11], [5.11, 7.28, 18.11], [2.87, 7.28, 18.11], [0.21, 1.63, 19.17], [2.45, 1.63, 19.17], [1.33, 2.28, 19.17], [1.33, 3.57, 19.23], [1.34, 8.18, 20.21], [3.99, 3.68, 20.22], [4.0, 8.03, 21.16], [3.99, 6.76, 21.24], [5.09, 6.08, 21.11], [2.88, 6.11, 21.4], [1.43, 2.13, 22.35], [0.28, 2.75, 22.31], [2.52, 2.82, 22.33], [1.45, 0.86, 22.44], [1.16, 5.14, 23.2], [4.14, 0.77, 23.59], [3.59, 5.44, 24.94], [3.71, 6.62, 24.45], [4.71, 7.01, 23.8], [2.66, 7.42, 24.55], [4.62, 8.12, 36.28], [3.17, 0.69, 36.27], [2.17, 8.12, 35.03], [0.4, 0.69, 35.03], [-0.5, 8.12, 33.52], [3.03, 0.69, 33.5], [2.15, 8.12, 32.1], [0.39, 0.69, 32.09], [-0.5, 8.12, 30.64], [3.04, 0.69, 30.67], [2.18, 8.12, 29.22], [0.36, 0.69, 29.23], [-0.47, 8.11, 27.72], [3.03, 0.69, 27.79], [2.07, 8.27, 26.4], [0.49, 0.69, 26.47], [4.62, 2.18, 36.28], [3.17, 3.66, 36.27], [2.17, 2.18, 35.03], [0.4, 3.66, 35.03], [-0.5, 2.17, 33.52], [3.03, 3.66, 33.5], [2.15, 2.18, 32.1], [0.39, 3.66, 32.09], [-0.5, 2.18, 30.65], [3.04, 3.67, 30.66], [2.16, 2.17, 29.24], [0.36, 3.67, 29.23], [-0.53, 2.18, 27.73], [3.07, 3.67, 27.74], [2.0, 2.17, 26.48], [0.52, 3.67, 26.53], [4.62, 5.15, 36.28], [3.17, 6.64, 36.27], [2.17, 5.15, 35.03], [0.4, 6.63, 35.03], [-0.5, 5.15, 33.52], [3.03, 6.63, 33.5], [2.15, 5.15, 32.1], [0.39, 6.63, 32.09], [-0.5, 5.15, 30.65], [3.05, 6.63, 30.66], [2.17, 5.16, 29.23], [0.37, 6.63, 29.23], [-0.5, 5.15, 27.77], [3.09, 6.65, 27.72], [1.98, 5.13, 26.47], [0.56, 6.57, 26.5]], "largest_force_eV_per_A": 0.021}, "run_times": ["structure search with the learned potential PET-MAD and D3 (108 atoms): 261 s on 16 vCPUs (AMD EPYC).", "r²SCAN+rVV10 potentials and edges of a bulk crystal in our DFT code (20 atoms): 6 s on 16 vCPUs (AMD EPYC).", "HSE06 band edges of a bulk crystal in our DFT code (20 atoms): 8 s on 16 vCPUs (AMD EPYC).", "r²SCAN+rVV10 relaxation of a slab in our DFT code, 4 runs (48 to 108 atoms): 49 to 1,112 s each on 16 vCPUs (AMD EPYC, Intel Xeon).", "r²SCAN+rVV10 single point of a slab in our DFT code, 3 runs (48 to 108 atoms): 49 to 206 s each on 16 vCPUs (AMD EPYC, Intel Xeon)."]}